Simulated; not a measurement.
{"formula": "GdScBr6", "space_group": "C2", "property": "orbital make-up of the electronic states", "method": {"name": "r²SCAN+rVV10, with Löwdin's projections of the states", "program": "our DFT code", "known_error": "In our tests on 61 crystals, our DFT code and VASP agreed within 0.05 eV on a centre and 1 point on a share nine times in ten, but another choice of orbitals often changes a share by 10 to 60% of itself, and typically moves a centre by 0.1 eV, or by 0.3 for an early metal's d and 0.7 for a metal's p."}, "notes": ["Our DFT code projects the states on free atoms' orbitals, made orthogonal by Löwdin's method, and our own script averages over energy, so counts and shares are approximate.", "A shell's centre is the mean energy of the middle 80% of its filled states, over all its element's atoms, and its marks are the means around their 10% and 90% points. Its count includes its share of the bonds, so a formally empty shell has one too.", "r²SCAN puts Gd's filled 4f states about 3 eV too high, and its empty ones too low.", "The shares of the highest filled and the lowest empty state are means over any states that are degenerate with them. Those within 0.3 eV can differ, since a flatter band nearby can outweigh that state.", "The rest of the states lies in shells that aren't named, such as most elements' outer s, or in no orbital, as between the atoms. Most metals' empty p shells aren't projected on, so their neighbours' counts and shares take in part of that weight.", "The d shells of Gd and Sc are wide enough to take in part of the neighbours' states, so their weight in the filled states can be too high.", "These states are calculated without spin–orbit coupling, which would split Br 4p and Gd 4f.", "The remaining notes are on the crystal's structure and ground state.", "The gap of a halide in r²SCAN+rVV10 is typically 25 to 35% too narrow, by our tests.", "r²SCAN+rVV10 can choose the wrong magnetic order, or give one to a crystal that really has none."], "caution": "The crystal's structure or ground state is in some doubt; see the notes after the results.", "values": {"filled_shells": {"Gd 5d": {"electrons_per_atom": 1.7, "centre_eV": null, "lower_mark_eV": null, "upper_mark_eV": -0.8}, "Gd 4f": {"electrons_per_atom": 7.1, "centre_eV": -3.76, "lower_mark_eV": -3.8, "upper_mark_eV": -3.7}, "Sc 3d": {"electrons_per_atom": 1.5, "centre_eV": null, "lower_mark_eV": null, "upper_mark_eV": -1.0}, "Br 4p": {"electrons_per_atom": 5.4, "centre_eV": -1.44, "lower_mark_eV": -2.6, "upper_mark_eV": -0.4}}, "shares_within_0.3_eV_of_the_valence_band_top_percent": {"Br 4p": 97, "Gd 5d": 1, "Gd 4f": 1, "Sc 3d": 1, "the rest": 1}, "shares_within_0.3_eV_of_the_conduction_band_bottom_percent": {"Gd 4f": 76, "Sc 3d": 18, "Br 4p": 3, "Gd 5d": 2, "the rest": 1}, "shares_of_the_highest_filled_state_percent": {"Br 4p": 98, "Gd 4f": 1, "the rest": 1}, "shares_of_the_lowest_empty_state_percent": {"Gd 4f": 48, "Sc 3d": 41, "Gd 5d": 5, "Br 4p": 3, "the rest": 2}, "other_spins_edge_below_the_valence_band_top_eV": 0.09, "other_spins_edge_above_the_conduction_band_bottom_eV": 0.05, "top_and_bottom_have_opposite_spins": true}, "structure": {"cell": {"a": 6.92, "b": 11.975, "c": 6.713, "beta": 110.04}, "sites": [["Gd", "2a", 0, 0, 0], ["Sc", "2a", 0, 0.6674, 0], ["Br", "4c", 0.2306, 0.8246, 0.2501], ["Br", "4c", 0.232, 0.6649, 0.7576], ["Br", "4c", 0.2418, 0.5128, 0.2461]], "relaxed_in": "r²SCAN+rVV10", "starting_structure": "a guess, made by putting other elements into another crystal's structure, and relaxing or resizing it with learned potentials"}, "ground_state": {"method": "r²SCAN+rVV10", "program": "our DFT code", "energy_above_hull_meV_per_atom": 19, "magnetic_order": "ferromagnetic", "kind_of_order_is_decided_in_this_method": false}, "notes_on_the_results": {"notes": ["Part of Gd 5d lies far down, among the s bands, which pull its lower mark down to −13.6 eV, and can pull its centre too, which comes out at −3.11 eV, so neither is given as a value.", "Part of Sc 3d lies far down, among the s bands, which pull its lower mark down to −8.5 eV, and can pull its centre too, which comes out at −1.99 eV, so neither is given as a value.", "Energies are from the valence-band top, and states are counted down to −12 eV, or −17 for Gd 5d, Sc 3d and Br 4p. A shell may have gaps between its marks, so its centre is a mean and needn't be a level. Weight in a distant band can pull a mark far out, and the centre too.", "The remaining notes are on the crystal's structure and ground state.", "The magnetic order is undecided, since the lowest states are too close to rank with confidence.", "The gap depends on the order: in r²SCAN+rVV10 and on the same k-points, another state, with opposed spins and no net moment, has a gap that is 0.07 eV wider."]}, "run_times": {"this_property": ["Our DFT code, r²SCAN+rVV10 single point with density of states (8 atoms, 100 k-points, 900-point k-mesh for the density of states, spin-polarised): 1.9 min on 16 vCPUs (Intel Xeon)."]}}